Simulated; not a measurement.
{"formula": "La2Pd5Cu5", "space_group": "Pmmm", "property": "Bader charges", "method": {"name": "r²SCAN, with Bader's analysis of the density", "program": "our DFT code", "known_error": "In our tests on over 100 crystals, our DFT code's and VASP's mean charges of an element differed by 0.01 e in the median, and by about 0.3 e at most, in perchlorates, where our DFT code's match a calculation with all the electrons."}, "notes": ["Sites are numbered by element in the order of the structure's list, and are given only where an element's atoms differ by 0.05 e or more.", "A Bader charge is not an oxidation state: in a salt it's usually smaller, and in an alloy it also counts how the atoms share the space.", "Our own script averages the atoms' charges, and gives any maximum of the density on a bond between two like atoms of a non-metal or metalloid to those atoms.", "Electrons between the atoms, as in an electride, count as an atom's unless the density has a maximum there."], "values": {"mean_charges_e": {"La": 1.63, "Pd": -0.58, "Cu": -0.08}, "charges_of_unlike_sites_e": {"La1": 1.61, "La2": 1.66, "Cu1": -0.07, "Cu2": -0.05, "Cu3": -0.11}, "mean_basin_volumes_Å3": {"La": 21.2, "Pd": 18.8, "Cu": 13.2}}, "structure": {"cell": {"a": 4.074, "b": 5.472, "c": 9.086}, "sites": [["La", "1a", 0, 0, 0], ["La", "1g", 0, 0.5, 0.5], ["Pd", "1d", 0.5, 0, 0.5], ["Pd", "4v", 0.5, 0.2503, 0.241], ["Cu", "1f", 0.5, 0.5, 0], ["Cu", "2q", 0, 0, 0.3325], ["Cu", "2r", 0, 0.5, 0.1524]], "relaxed_in": "r²SCAN", "starting_structure": "a guess, made by putting other elements into a known structure and scaling its cell"}, "ground_state": {"method": "r²SCAN", "program": "our DFT code", "energy_above_hull_meV_per_atom": 7, "magnetic_order": "none"}, "run_times": {"this_property": ["Our DFT code, r²SCAN single point with Bader charges (12 atoms, 432 k-points): 1.9 min on 4 vCPUs (Intel Xeon)."]}}